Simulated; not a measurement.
{"series": "Adsorption of Ti(OiPr)4 on layered materials", "what_changes": "the material", "about": "These values are gathered from the members' own records, and the series may have further members that aren't given here. A pair of members is compared in the methods that have both. The methods disagree on it if two put it in opposite orders, each by more than any stated margin, and it's otherwise too close to tell if one is within that margin. Signs are counted likewise. A percentage is null where the mean size is within the margin. Agreement between methods doesn't show that they're right.", "quantities": [{"quantity": "adsorption energy, in eV", "methods_and_checks": ["Plane-wave PAW DFT, with one adsorbate in a periodic slab's cell. A learned potential proposed the poses, r²SCAN+rVV10 relaxed the best, and the other functionals took its lowest structure, which they relaxed again on metals and left as it was elsewhere, so another form may be lower in them. Each value is for the lowest structure found in which the adsorbate stays whole, counted from the clean slab and the free adsorbate, and is negative for binding. A member that reacted in every start, or in effect in its lowest structure, is missing. Reactions weren't searched for and no barrier was calculated, so a member with no remark on a lower product may be only metastable too. Members can also differ in their cell, as each one's coverage shows, and unlike surfaces in their slab's thickness and in how fully they're ended."], "members": [{"member": "a free sheet of graphene", "note": "0.7 per nm²; no bond to the surface; its class is unchecked against measurements", "r²SCAN+rVV10": -0.91, "rev-vdW-DF2": -0.87, "RPBE-D3": -0.89}, {"member": "a free monolayer of h-BN", "note": "0.7 per nm²; no bond to the surface; its class is unchecked against measurements", "r²SCAN+rVV10": -0.89, "rev-vdW-DF2": -0.83, "RPBE-D3": -0.87, "HSE06-D3": -0.97, "ωB97M-V": -1.07}, {"member": "a free monolayer of MoS₂", "note": "0.7 per nm²; no bond to the surface; its class is unchecked against measurements", "r²SCAN+rVV10": -0.99, "rev-vdW-DF2": -0.96, "RPBE-D3": -1.05, "HSE06-D3": -1.42, "ωB97M-V": -1.21}, {"member": "a free monolayer of WS₂", "note": "0.7 per nm²; no bond to the surface; its class is unchecked against measurements", "r²SCAN+rVV10": -0.98, "rev-vdW-DF2": -0.94, "RPBE-D3": -1.06, "HSE06-D3": -1.48, "ωB97M-V": -1.22}], "agreement": {"margin": 0.05, "all methods": {"on_each_member's_sign": {"agree": 4, "disagree": 0}, "on_each_pair's_order": {"agree": 4, "disagree": 0, "too_close_to_tell": 2}}, "rev-vdW-DF2 against r²SCAN+rVV10": {"on_each_member's_sign": {"agree": 4, "disagree": 0}, "on_each_pair's_order": {"agree": 4, "disagree": 0, "too_close_to_tell": 2}, "mean_difference": 0.0425, "mean_absolute_difference_as_percent_of_the_mean_size": 4.5, "mean_absolute_difference_in_changes_between_members_as_percent_of_their_mean_size": 24.3}, "RPBE-D3 against r²SCAN+rVV10": {"on_each_member's_sign": {"agree": 4, "disagree": 0}, "on_each_pair's_order": {"agree": 4, "disagree": 0, "too_close_to_tell": 2}, "mean_difference": -0.025, "mean_absolute_difference_as_percent_of_the_mean_size": 4.8, "mean_absolute_difference_in_changes_between_members_as_percent_of_their_mean_size": 102.7}, "HSE06-D3 against r²SCAN+rVV10": {"on_each_member's_sign": {"agree": 3, "disagree": 0}, "on_each_pair's_order": {"agree": 2, "disagree": 0, "too_close_to_tell": 1}, "mean_difference": -0.337, "mean_absolute_difference_as_percent_of_the_mean_size": 35.3, "mean_absolute_difference_in_changes_between_members_as_percent_of_their_mean_size": 420.0}, "ωB97M-V against r²SCAN+rVV10": {"on_each_member's_sign": {"agree": 3, "disagree": 0}, "on_each_pair's_order": {"agree": 2, "disagree": 0, "too_close_to_tell": 1}, "mean_difference": -0.213, "mean_absolute_difference_as_percent_of_the_mean_size": 22.4, "mean_absolute_difference_in_changes_between_members_as_percent_of_their_mean_size": 60.0}}}]}